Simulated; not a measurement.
{"material": "amorphous As₄₉Se₅₁", "family": "chalcogenide glasses", "design": {"Ge": 0, "As": 49, "Sb": 0, "Si": 0, "Ga": 0, "chalcogens": {"Se": 100}}, "nominal_atomic_percent": {"As": 49, "Se": 51.0}, "method": "One small cell of this glass, which a learned potential quenched from the melt. r²SCAN-D3 in the DFT code relaxed the atoms without spin, in a cell whose volume the potential had set, and HSE06 was run on the result. A gap lies between a cell's highest filled and lowest empty levels at Γ. The gap without tail states leaves about four orbitals per hundred atoms out of each band. The formation energy is from the elements' crystals, with no correction. The quench is many orders of magnitude faster than any real melt's, and the glass has no hydrogen or pores, so a deposited film may be denser or lighter. This composition may crystallise or unmix when it is really melted. In tests r²SCAN-D3 lowered the potential's resting cells by 20 to 75 meV/atom, so the potential's structures are approximate.", "check_against_measurements": "None of these values has been checked against measurements.", "atoms_in_the_cell": {"As": 40, "Se": 42}, "shows_crystalline_order": false, "formation_energy_ev_per_atom": -0.013, "r2scan_gap_ev": 1.272, "r2scan_gap_without_tail_states_ev": 1.643, "hse06_gap_ev": 1.708, "hse06_gap_without_tail_states_ev": 2.132, "relaxation": {"converged": true, "steps": 24, "energy_change_ev": -1.827, "largest_force_left_ev_per_angstrom": 0.037}, "structure_from_the_learned_potential": {"cubic_cell_side_angstrom": 13.492, "positions_angstrom": {"As": [[5.021, 2.109, 9.083], [6.786, 11.986, 1.458], [4.511, 10.314, 6.923], [11.359, 7.89, 5.395], [11.944, 4.092, 2.194], [6.054, 6.63, 1.378], [1.631, 2.88, 0.69], [3.317, 0.16, 5.462], [9.973, 13.147, 9.053], [9.701, 2.218, 0.659], [10.287, 10.758, 8.411], [9.21, 12.133, 2.077], [12.3, 8.285, 10.372], [6.028, 5.84, 8.934], [0.553, 2.808, 4.346], [1.593, 1.109, 7.012], [7.736, 0.766, 6.109], [3.647, 5.908, 1.567], [1.024, 5.271, 11.019], [12.246, 1.424, 11.56], [7.198, 10.074, 9.714], [7.99, 10.724, 7.412], [10.346, 2.751, 7.119], [10.763, 5.358, 10.526], [4.475, 12.172, 10.391], [4.389, 6.743, 5.331], [10.086, 0.328, 6.689], [11.708, 9.686, 1.832], [12.344, 0.384, 9.27], [8.086, 9.012, 4.14], [7.868, 2.965, 7.241], [0.894, 6.547, 4.453], [5.464, 1.523, 2.183], [8.686, 1.594, 3.922], [4.654, 4.22, 10.35], [4.35, 7.473, 11.834], [1.177, 11.129, 1.327], [12.433, 12.564, 12.426], [1.862, 11.682, 4.874], [5.652, 9.469, 12.61]], "Se": [[6.95, 3.102, 3.288], [5.27, 8.914, 1.436], [2.494, 4.268, 9.373], [0.949, 11.386, 7.122], [4.707, 12.725, 7.177], [11.628, 6.879, 12.209], [2.232, 6.935, 6.413], [1.172, 12.946, 13.21], [1.975, 3.352, 6.226], [2.113, 1.766, 2.833], [13.145, 11.832, 10.226], [10.161, 4.598, 0.647], [9.754, 10.372, 0.531], [12.391, 5.709, 5.539], [2.493, 10.061, 8.262], [5.797, 12.958, 3.428], [9.883, 1.713, 11.771], [9.338, 11.084, 4.281], [3.661, 10.124, 4.683], [3.828, 3.862, 0.284], [11.913, 1.742, 1.545], [8.031, 8.5, 6.533], [6.871, 12.285, 10.587], [9.83, 7.41, 3.563], [4.003, 4.936, 3.743], [4.605, 7.726, 9.409], [12.657, 11.818, 2.475], [13.363, 8.744, 4.309], [10.109, 3.366, 4.805], [9.462, 9.952, 10.525], [5.339, 5.02, 6.783], [13.316, 0.767, 5.424], [1.048, 7.434, 9.952], [3.915, 11.123, 12.527], [0.48, 4.951, 1.156], [10.985, 6.992, 8.793], [13.451, 9.39, 0.156], [6.325, 6.272, 12.483], [12.725, 4.099, 9.871], [7.426, 2.185, 9.473], [4.065, 0.98, 11.002], [6.785, 0.648, 0.349]]}}, "structure_relaxed_by_dft": {"cubic_cell_side_angstrom": 13.492, "positions_angstrom": {"As": [[4.778, 2.012, 8.984], [6.972, 12.096, 0.823], [4.25, 10.214, 6.96], [11.876, 8.34, 5.073], [11.991, 4.354, 2.382], [6.098, 6.788, 1.57], [1.694, 3.124, 0.725], [3.383, 0.09, 5.387], [10.172, 0.109, 8.974], [9.791, 2.414, 0.831], [10.646, 11.241, 8.521], [9.392, 11.986, 1.674], [12.127, 8.345, 10.303], [5.872, 5.525, 9.201], [0.483, 2.717, 4.287], [1.468, 0.721, 6.893], [7.927, 0.509, 6.021], [3.659, 6.169, 1.858], [0.612, 5.232, 10.916], [12.401, 1.561, 11.851], [7.886, 9.926, 10.039], [8.291, 10.827, 7.735], [10.032, 3.079, 6.971], [10.381, 5.449, 10.709], [4.599, 11.834, 10.225], [4.306, 6.852, 5.565], [10.359, 0.65, 6.576], [11.712, 9.005, 1.259], [12.56, 0.739, 9.48], [8.322, 9.195, 4.226], [7.573, 2.728, 7.078], [0.794, 5.929, 5.088], [5.353, 1.333, 1.891], [8.506, 1.564, 3.872], [4.24, 3.961, 10.415], [4.386, 7.295, 12.004], [1.09, 10.787, 1.347], [12.507, 12.659, 12.587], [2.076, 11.678, 4.46], [5.542, 9.427, 12.587]], "Se": [[6.48, 2.795, 3.439], [5.436, 9.146, 1.486], [2.1, 4.046, 9.382], [0.632, 10.967, 6.275], [5.001, 12.479, 6.789], [11.599, 6.887, 12.217], [2.23, 6.901, 6.762], [1.021, 12.985, 0.363], [1.603, 3.102, 6.376], [2.342, 2.167, 2.877], [13.381, 12.129, 10.385], [10.184, 4.813, 0.769], [9.528, 9.902, 0.534], [12.284, 6.32, 6.364], [2.114, 10.56, 8.058], [5.792, 12.643, 2.861], [10.01, 1.608, 12.064], [9.382, 11.369, 4.032], [3.656, 9.912, 4.693], [3.82, 4.254, 0.399], [12.034, 2.007, 1.78], [8.785, 8.771, 6.565], [6.968, 12.091, 10.652], [10.036, 7.605, 3.614], [3.887, 5.05, 3.997], [4.787, 7.633, 9.653], [12.503, 10.851, 2.634], [0.206, 7.766, 3.583], [9.658, 3.598, 4.662], [10.047, 10.702, 10.818], [5.703, 5.276, 6.82], [13.405, 0.493, 5.066], [0.753, 7.321, 9.758], [3.76, 11.027, 12.394], [0.548, 5.142, 1.299], [10.328, 7.202, 9.061], [0.031, 9.465, 13.13], [6.491, 6.307, 12.751], [12.251, 4.163, 9.777], [7.172, 2.109, 9.384], [4.031, 0.62, 10.799], [6.921, 0.91, 0.08]]}}, "run_times": ["a learned potential's quench at 0.5 K/ps in LAMMPS, 4 melts to a run, 4 runs (400 atoms): 6,264 to 7,382 s each on 4 vCPUs (AMD EPYC).", "a learned potential's quench of 6 small cells in LAMMPS (81 atoms): 332 s on 4 vCPUs (AMD EPYC).", "r²SCAN-D3 relaxation, 6 runs (81 to 82 atoms): 184 to 358 s each on 16 vCPUs (AMD EPYC, Intel Xeon).", "r²SCAN-D3 single point, 6 runs (81 to 82 atoms): 10 to 24 s each on 16 vCPUs (AMD EPYC, Intel Xeon).", "HSE06 single point, 6 runs (81 to 82 atoms): 26 to 76 s each on 16 vCPUs (AMD EPYC, Intel Xeon)."]}